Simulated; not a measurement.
{"formula": "Sr3Cu2Al9", "space_group": "Immm", "property": "orbital make-up of the electronic states", "method": {"name": "r²SCAN, with Löwdin's projections of the states", "program": "our DFT code", "known_error": "In our tests on 61 crystals, our DFT code and VASP agreed within 0.05 eV on a centre and 1 point on a share nine times in ten, but another choice of orbitals often changes a share by 10 to 60% of itself, and typically moves a centre by 0.1 eV, or by 0.3 for an early metal's d and 0.7 for a metal's p."}, "notes": ["Our DFT code projects the states on free atoms' orbitals, made orthogonal by Löwdin's method, and our own script averages over energy, so counts and shares are approximate.", "A shell's centre is the mean energy of the middle 80% of its filled states, over all its element's atoms, and its marks are the means around their 10% and 90% points. Its count includes its share of the bonds, so a formally empty shell has one too.", "Energies are from the Fermi level, and states are counted down to −12 eV, or −17 for Al 3p. A shell may have gaps between its marks, so its centre is a mean and needn't be a level. Weight in a distant band can pull a mark far out, and the centre too.", "Densities of states are of both spins, and are converged to about 5%, except beside narrow peaks and in dips. Those at the Fermi level are averaged over about 0.1 eV, so beside a steep edge they take in its tail.", "The rest of the states lies in shells that aren't named, such as most elements' outer s, or in no orbital, as between the atoms. Most metals' empty p shells aren't projected on, so their neighbours' counts and shares take in part of that weight.", "The empty d shell of Sr is projected on for the shares, and not for the counts.", "The d shell of Sr is wide enough to take in part of the neighbours' states, so its weight at the Fermi level can be too high."], "values": {"filled_shells": {"Cu 3d": {"electrons_per_atom": 9.7, "centre_eV": -3.52, "lower_mark_eV": -4.2, "upper_mark_eV": -2.7}, "Al 3p": {"electrons_per_atom": 2.5, "centre_eV": -2.76, "lower_mark_eV": -6.5, "upper_mark_eV": -0.6}}, "states_at_the_fermi_level_per_eV_per_atom": 0.36, "mean_states_per_eV_per_atom_in_ranges_from_the_fermi_level": {"−1.5 to 0 eV": 0.42, "−0.3 to 0 eV": 0.38, "0 to 0.3 eV": 0.36, "0 to 1.5 eV": 0.34}, "shares_at_the_fermi_level_percent": {"Al 3p": 48, "Sr 4d": 31, "Cu 3d": 3, "the rest": 17}, "states_at_the_fermi_level_per_eV_per_atom_of_its_element": {"Sr 4d": 0.54, "Cu 3d": 0.074, "Al 3p": 0.27}}, "structure": {"cell": {"a": 4.43, "b": 10.332, "c": 12.713}, "sites": [["Sr", "2a", 0, 0, 0], ["Sr", "4i", 0, 0, 0.3095], ["Cu", "4h", 0, 0.2198, 0.5], ["Al", "2d", 0.5, 0, 0.5], ["Al", "8l", 0, 0.2815, 0.1204], ["Al", "8l", 0, 0.3572, 0.3358]], "relaxed_in": "r²SCAN", "starting_structure": "a guess, made by putting other elements into a known structure and scaling its cell"}, "ground_state": {"method": "r²SCAN", "program": "our DFT code", "energy_above_hull_meV_per_atom": 95, "magnetic_order": "none"}, "notes_on_the_results": {"notes": ["Within 1.5 eV of the Fermi level the density of states, per eV and atom and averaged over about 0.1 eV, is highest (0.60) at the lower end of that range. Within 1.5 eV of the Fermi level it is lowest (0.27) at +1.30 eV."]}, "run_times": {"this_property": ["Our DFT code, r²SCAN single point with density of states, 2 runs (14 atoms, 9×9×9 k-mesh, 16×16×16 k-mesh for the density of states): 68 to 80 s each on 16 vCPUs (AMD EPYC).", "Of these, the runs added for the analysis of the shells (methods run: r²SCAN) used 21 vCPU-minutes.", "Of these, the runs added for the analysis of the Fermi level (methods run: r²SCAN) used 18 vCPU-minutes.", "A calculation may also rest on runs that weren't added for it."]}}